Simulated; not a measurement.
{"formula": "Mg5WIr6", "space_group": "Immm", "property": "Bader charges", "method": {"name": "r²SCAN, with Bader's analysis of the density", "program": "our DFT code", "known_error": "In our tests on over 100 crystals, our DFT code's and VASP's mean charges of an element differed by 0.01 e in the median, and by about 0.3 e at most, in perchlorates, where our DFT code's match a calculation with all the electrons."}, "notes": ["Sites are numbered by element in the order of the structure's list, and are given only where an element's atoms differ by 0.05 e or more.", "A Bader charge is not an oxidation state: in a salt it's usually smaller, and in an alloy it also counts how the atoms share the space.", "Our own script averages the atoms' charges, and gives any maximum of the density on a bond between two like atoms of a non-metal or metalloid to those atoms.", "Electrons between the atoms, as in an electride, count as an atom's unless the density has a maximum there.", "The values leave out spin–orbit coupling."], "structure": {"cell": {"a": 4.379, "b": 6.197, "c": 13.072}, "sites": [["Mg", "2a", 0, 0, 0], ["Mg", "4i", 0, 0, 0.3288], ["Mg", "4j", 0.5, 0, 0.1666], ["W", "2d", 0.5, 0, 0.5], ["Ir", "4h", 0, 0.2405, 0.5], ["Ir", "8l", 0, 0.2553, 0.1623]], "relaxed_in": "r²SCAN", "starting_structure": "a guess, made by putting other elements into another crystal's structure, and relaxing or resizing it with learned potentials"}, "values": {"mean_charges_e": {"Mg": 1.62, "W": 1.26, "Ir": -1.56}, "charges_of_unlike_sites_e": {"Ir1": -1.43, "Ir2": -1.63}, "mean_basin_volumes_Å3": {"Mg": 4.8, "W": 12.8, "Ir": 23.5}}, "ground_state": {"method": "r²SCAN", "program": "our DFT code", "energy_above_hull_meV_per_atom": 0, "magnetic_order": "none"}, "run_times": {"this_property": ["Our DFT code, r²SCAN single point with Bader charges (12 atoms, 480 k-points): 40 s on 4 vCPUs (AMD EPYC)."]}}